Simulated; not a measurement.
{"series": "Guests between the atoms in Zn4SeS3 (P-43m)", "what_changes": "the guest", "about": "These values are gathered from the members' own records, and the series may have further members that aren't given here. A pair of members is compared in the methods that have both. The methods disagree on it if two put it in opposite orders, each by more than any stated margin, and it's otherwise too close to tell if one is within that margin. Signs are counted likewise. A percentage is null where the mean size is within the margin. Agreement between methods doesn't show that they're right.", "quantities": [{"quantity": "the donor level, at which it stops being positive, in eV below the conduction-band bottom", "methods_and_checks": ["Each member is one guest atom in a supercell at one k-point, corrected for the cell's size, and usually by a larger cell in r²SCAN, which in narrow gaps has four. With VASP its structures were searched for in PBEsol and relaxed in r²SCAN, with rVV10 where that is named. The hybrids HSE06 and DD-RSH-CAM, in our DFT code, start mainly from those and from each other's, and r²SCAN's levels are set against HSE06's band edges, so the three aren't independent. Spin–orbit coupling is left out. Where an element has several sites, members may be on different ones. A value that isn't settled is left out, and the members' own records have further doubts. On 104 measured levels r²SCAN was 14% of the gap off on average, which passed our mark. It missed on 3d metals on a site and in Ge. On 105 measured levels HSE06 was 13% of the gap off on average, which passed our mark. It missed on 3d metals on a site, on interstitials and in Ge. On 98 measured levels DD-RSH-CAM was 16% of the gap off on average, which passed our mark. It missed on 3d metals on a site, on interstitials, in Ge, on single acceptors, on interstitial hydrogen and on 3d metals. The tests of the method as it's run here weren't blind: the calculation, and our rules for which values count, were refined after results on those cases had been seen, though nothing was fitted to them. In earlier blind tests against measurement, all three passed our mark on hydrogen and missed it on single donors, and r²SCAN passed it on 3d metals and missed it on single acceptors. A level in the gap is never negative, so the tally of signs says nothing here."], "members": [{"member": "H", "note": "It is (+1/−1) in each method.", "r²SCAN": 1.15, "HSE06": 1.1, "DD-RSH-CAM": 1.43}, {"member": "Li", "note": "A hydrogen-like model gives it in each method.", "r²SCAN": 0.03, "HSE06": 0.03, "DD-RSH-CAM": 0.03}, {"member": "B", "r²SCAN": 1.24, "HSE06": 1.12, "DD-RSH-CAM": 1.34}, {"member": "C", "r²SCAN": 1.88, "HSE06": 1.85, "DD-RSH-CAM": 2.16}, {"member": "N", "r²SCAN": 2.02, "HSE06": 2.09, "DD-RSH-CAM": 2.34}, {"member": "O", "r²SCAN": 2.64, "HSE06": 2.71, "DD-RSH-CAM": 2.99}, {"member": "F", "note": "It is (+1/−1) in each method.", "r²SCAN": 2.69, "HSE06": 2.59, "DD-RSH-CAM": 2.95}, {"member": "Na", "note": "A hydrogen-like model gives it in r²SCAN and HSE06. It isn't settled in DD-RSH-CAM.", "r²SCAN": 0.03, "HSE06": 0.03}, {"member": "Mg", "note": "It is (+2/0) in each method. It was also given starting structures that our other runs suggested, which other members may have lacked. At a charge of 0 it has taken one Zn's site in r²SCAN, so the atom without a site is the host's.", "r²SCAN": 0.74, "HSE06": 0.58, "DD-RSH-CAM": 0.71}, {"member": "Al", "note": "It is (+1/−1) in each method. It was also given starting structures that our other runs suggested, which other members may have lacked. At a charge of +3 and +1 it has taken one Zn's site in r²SCAN, so the atom without a site is the host's. At a charge of −1 it has taken one S's site in r²SCAN, so the atom without a site is the host's.", "r²SCAN": 0.19, "HSE06": 0.16, "DD-RSH-CAM": 0.39}, {"member": "Si", "note": "It is (+2/0) in HSE06 and DD-RSH-CAM. At a charge of +4 it has taken one Zn's site in r²SCAN, so the atom without a site is the host's. At a charge of −1 and −2 it has taken one S's site in r²SCAN, so the atom without a site is the host's.", "r²SCAN": 1.53, "HSE06": 1.43, "DD-RSH-CAM": 1.6}, {"member": "P", "r²SCAN": 2.07, "HSE06": 1.86, "DD-RSH-CAM": 2.05}, {"member": "Cl", "note": "It is (+1/−1) in each method. It was also given starting structures that our other runs suggested, which other members may have lacked. At a charge of +2 and +1 it has taken one S's site in r²SCAN, so the atom without a site is the host's.", "r²SCAN": 1.41, "HSE06": 1.38, "DD-RSH-CAM": 1.73}, {"member": "Ar", "note": "It is (+2/0) in each method. Its charges are probably the host's.", "r²SCAN": 2.04, "HSE06": 2.01, "DD-RSH-CAM": 2.35}, {"member": "K", "note": "None is counted, though there may be one, in r²SCAN and HSE06. It isn't settled in DD-RSH-CAM."}, {"member": "Cr", "note": "It isn't settled in HSE06 and DD-RSH-CAM.", "r²SCAN": 0.12}, {"member": "Mn", "note": "It isn't settled in HSE06 and DD-RSH-CAM.", "r²SCAN": 0.19}, {"member": "Fe", "note": "It is (+1/−1) in DD-RSH-CAM.", "r²SCAN": 0.55, "HSE06": 0.09, "DD-RSH-CAM": 0.11}, {"member": "Co", "note": "It isn't settled in HSE06 and DD-RSH-CAM.", "r²SCAN": 0.32}, {"member": "Ni", "note": "It isn't settled in DD-RSH-CAM.", "r²SCAN": 1.5, "HSE06": 0.88}, {"member": "Cu", "note": "It is (+1/−1) in r²SCAN. A hydrogen-like model gives it in HSE06 and DD-RSH-CAM.", "r²SCAN": 0.05, "HSE06": 0.03, "DD-RSH-CAM": 0.03}, {"member": "As", "note": "At a charge of +3 it has taken one Zn's site in r²SCAN, so the atom without a site is the host's.", "r²SCAN": 1.74, "HSE06": 1.61, "DD-RSH-CAM": 1.85}, {"member": "Mo", "r²SCAN": 0.6, "HSE06": 0.49, "DD-RSH-CAM": 0.65}, {"member": "Ru", "r²SCAN": 1.04, "HSE06": 0.93, "DD-RSH-CAM": 1.22}, {"member": "Pd", "r²SCAN": 2.09, "HSE06": 2.07, "DD-RSH-CAM": 2.2}, {"member": "Ag", "note": "It is (+1/−1) in each method.", "r²SCAN": 0.17, "HSE06": 0.04, "DD-RSH-CAM": 0.19}, {"member": "Ta", "note": "It is (+1/−1) in each method. It was also given starting structures that our other runs suggested, which other members may have lacked. At a charge of +5 and +4 it has taken one Zn's site in r²SCAN, so the atom without a site is the host's.", "r²SCAN": 0.56, "HSE06": 0.4, "DD-RSH-CAM": 0.49}, {"member": "W", "note": "It is (+1/−1) in DD-RSH-CAM. It was also given starting structures that our other runs suggested, which other members may have lacked. At a charge of +4 it has taken one Zn's site in r²SCAN, so the atom without a site is the host's.", "r²SCAN": 0.59, "HSE06": 0.31, "DD-RSH-CAM": 0.43}, {"member": "Pt", "note": "It is (+2/0) in DD-RSH-CAM.", "r²SCAN": 2.24, "HSE06": 2.32, "DD-RSH-CAM": 2.56}, {"member": "Au", "note": "It is (+1/−1) in each method.", "r²SCAN": 0.4, "HSE06": 0.29, "DD-RSH-CAM": 0.52}], "agreement": {"margin": 0.05, "all methods": {"on_each_member's_sign": {"agree": 22, "disagree": 0, "too_close_to_tell": 4}, "on_each_pair's_order": {"agree": 290, "disagree": 12, "too_close_to_tell": 23}}, "HSE06 against r²SCAN": {"on_each_member's_sign": {"agree": 22, "disagree": 0, "too_close_to_tell": 4}, "on_each_pair's_order": {"agree": 293, "disagree": 5, "too_close_to_tell": 27}, "mean_difference": -0.107, "mean_absolute_difference_as_percent_of_the_mean_size": 10.4, "mean_absolute_difference_in_changes_between_members_as_percent_of_their_mean_size": 15.7}, "DD-RSH-CAM against r²SCAN": {"on_each_member's_sign": {"agree": 22, "disagree": 0, "too_close_to_tell": 2}, "on_each_pair's_order": {"agree": 251, "disagree": 8, "too_close_to_tell": 17}, "mean_difference": 0.111, "mean_absolute_difference_as_percent_of_the_mean_size": 14.0, "mean_absolute_difference_in_changes_between_members_as_percent_of_their_mean_size": 21.1}}}, {"quantity": "the acceptor level, at which it turns negative, in eV above the valence-band top", "methods_and_checks": ["Each member is one guest atom in a supercell at one k-point, corrected for the cell's size, and usually by a larger cell in r²SCAN, which in narrow gaps has four. With VASP its structures were searched for in PBEsol and relaxed in r²SCAN, with rVV10 where that is named. The hybrids HSE06 and DD-RSH-CAM, in our DFT code, start mainly from those and from each other's, and r²SCAN's levels are set against HSE06's band edges, so the three aren't independent. Spin–orbit coupling is left out. Where an element has several sites, members may be on different ones. A value that isn't settled is left out, and the members' own records have further doubts. On 104 measured levels r²SCAN was 14% of the gap off on average, which passed our mark. It missed on 3d metals on a site and in Ge. On 105 measured levels HSE06 was 13% of the gap off on average, which passed our mark. It missed on 3d metals on a site, on interstitials and in Ge. On 98 measured levels DD-RSH-CAM was 16% of the gap off on average, which passed our mark. It missed on 3d metals on a site, on interstitials, in Ge, on single acceptors, on interstitial hydrogen and on 3d metals. The tests of the method as it's run here weren't blind: the calculation, and our rules for which values count, were refined after results on those cases had been seen, though nothing was fitted to them. In earlier blind tests against measurement, all three passed our mark on hydrogen and missed it on single donors, and r²SCAN passed it on 3d metals and missed it on single acceptors. A level in the gap is never negative, so the tally of signs says nothing here."], "members": [{"member": "H", "note": "It is (+1/−1) in each method.", "r²SCAN": 1.89, "HSE06": 1.94, "DD-RSH-CAM": 2.28}, {"member": "Li", "note": "None was found in each method."}, {"member": "B", "r²SCAN": 2.6, "HSE06": 2.6, "DD-RSH-CAM": 3.12}, {"member": "C", "r²SCAN": 2.32, "HSE06": 2.31, "DD-RSH-CAM": 2.83}, {"member": "N", "r²SCAN": 2.09, "HSE06": 2.09, "DD-RSH-CAM": 2.66}, {"member": "O", "note": "It is (0/−2) in each method.", "r²SCAN": 1.78, "HSE06": 1.89, "DD-RSH-CAM": 2.25}, {"member": "F", "note": "It is (+1/−1) in each method.", "r²SCAN": 0.34, "HSE06": 0.45, "DD-RSH-CAM": 0.76}, {"member": "Na", "note": "None was found in r²SCAN and HSE06. It isn't settled in DD-RSH-CAM."}, {"member": "Mg", "note": "None is counted, though there may be one, in each method. It was also given starting structures that our other runs suggested, which other members may have lacked. At a charge of 0 it has taken one Zn's site in r²SCAN, so the atom without a site is the host's."}, {"member": "Al", "note": "It is (+1/−1) in each method. It was also given starting structures that our other runs suggested, which other members may have lacked. At a charge of +3 and +1 it has taken one Zn's site in r²SCAN, so the atom without a site is the host's. At a charge of −1 it has taken one S's site in r²SCAN, so the atom without a site is the host's.", "r²SCAN": 2.84, "HSE06": 2.87, "DD-RSH-CAM": 3.31}, {"member": "Si", "note": "At a charge of +4 it has taken one Zn's site in r²SCAN, so the atom without a site is the host's. At a charge of −1 and −2 it has taken one S's site in r²SCAN, so the atom without a site is the host's.", "r²SCAN": 2.72, "HSE06": 2.8, "DD-RSH-CAM": 3.16}, {"member": "P", "r²SCAN": 2.13, "HSE06": 2.07, "DD-RSH-CAM": 2.44}, {"member": "Cl", "note": "It is (+1/−1) in each method. It was also given starting structures that our other runs suggested, which other members may have lacked. At a charge of +2 and +1 it has taken one S's site in r²SCAN, so the atom without a site is the host's.", "r²SCAN": 1.62, "HSE06": 1.65, "DD-RSH-CAM": 1.97}, {"member": "Ar", "note": "None is counted, though there may be one, in each method. Its charges are probably the host's."}, {"member": "K", "note": "None is counted, though there may be one, in r²SCAN and HSE06. It isn't settled in DD-RSH-CAM."}, {"member": "Ti", "note": "None is counted, though there may be one, in each method."}, {"member": "Cr", "note": "None was found in r²SCAN. None is counted, though there may be one, in HSE06. It isn't settled in DD-RSH-CAM."}, {"member": "Mn", "note": "It isn't settled in HSE06 and DD-RSH-CAM.", "r²SCAN": 2.97}, {"member": "Fe", "note": "It is (+1/−1) in DD-RSH-CAM. None was found in HSE06. None is counted, though there may be one, in r²SCAN.", "DD-RSH-CAM": 3.6}, {"member": "Co", "note": "None was found in r²SCAN. None is counted, though there may be one, in HSE06 and DD-RSH-CAM."}, {"member": "Ni", "note": "None was found in r²SCAN and HSE06. None is counted, though there may be one, in DD-RSH-CAM."}, {"member": "Cu", "note": "It is (+1/−1) in r²SCAN. None was found in HSE06 and DD-RSH-CAM.", "r²SCAN": 2.98}, {"member": "As", "note": "At a charge of +3 it has taken one Zn's site in r²SCAN, so the atom without a site is the host's.", "r²SCAN": 2.14, "HSE06": 2.12}, {"member": "Mo", "note": "None was found in HSE06.", "r²SCAN": 2.91, "DD-RSH-CAM": 3.69}, {"member": "Ru", "note": "None was found in HSE06 and DD-RSH-CAM.", "r²SCAN": 2.83}, {"member": "Pd", "note": "None was found in each method."}, {"member": "Ag", "note": "It is (+1/−1) in each method.", "r²SCAN": 2.87, "HSE06": 2.99, "DD-RSH-CAM": 3.52}, {"member": "Ta", "note": "It is (+1/−1) in each method. It was also given starting structures that our other runs suggested, which other members may have lacked. At a charge of +5 and +4 it has taken one Zn's site in r²SCAN, so the atom without a site is the host's.", "r²SCAN": 2.48, "HSE06": 2.63, "DD-RSH-CAM": 3.22}, {"member": "W", "note": "It is (+1/−1) in DD-RSH-CAM. It was also given starting structures that our other runs suggested, which other members may have lacked. At a charge of +4 it has taken one Zn's site in r²SCAN, so the atom without a site is the host's.", "r²SCAN": 2.74, "HSE06": 2.74, "DD-RSH-CAM": 3.28}, {"member": "Pt", "note": "None was found in each method."}, {"member": "Au", "note": "It is (+1/−1) in each method.", "r²SCAN": 2.64, "HSE06": 2.75, "DD-RSH-CAM": 3.19}]}, {"quantity": "formation energy from the elements at 0 K, with the Fermi level in mid-gap, in eV", "methods_and_checks": ["The guest comes from its element at 0 K, and any atom that it replaces returns to its own, so no compound limits their chemical potentials. The Fermi level is in the middle of HSE06's gap, and each method has its own lowest charge there. The elements have r²SCAN's structures and magnetic orders in each method, but for weak moments and moves worth under 0.05 eV, and any change that r²SCAN found in a larger supercell is added in each. Unless it's noted otherwise, the r²SCAN and rev-vdW-DF2 values are VASP's, shifted by our DFT code's difference from it on single points in r²SCAN. The HSE06 value comes from the same code and supercells as its levels, with no dispersion forces. The rev-vdW-DF2 value comes from single points in VASP on r²SCAN's structures and spins, at each charge within 0.5 eV of the lowest in r²SCAN. HSE06's and rev-vdW-DF2's formation energies haven't been checked against measurements."], "members": [{"member": "H", "r²SCAN": 1.24, "HSE06": 1.23, "rev-vdW-DF2": 1.26}, {"member": "Li", "r²SCAN": -0.86, "HSE06": -0.82, "rev-vdW-DF2": -0.79}, {"member": "B", "r²SCAN": 3.83, "HSE06": 4.02, "rev-vdW-DF2": 3.77}, {"member": "C", "r²SCAN": 5.0, "HSE06": 5.34, "rev-vdW-DF2": 5.07}, {"member": "N", "r²SCAN": 3.38, "HSE06": 3.66, "rev-vdW-DF2": 3.33}, {"member": "O", "r²SCAN": 0.12, "HSE06": 0.29, "rev-vdW-DF2": 0.04}, {"member": "F", "r²SCAN": -2.31, "HSE06": -1.97, "rev-vdW-DF2": -2.15}, {"member": "Na", "r²SCAN": 0.06, "HSE06": 0.25, "rev-vdW-DF2": 0.23}, {"member": "Mg", "note": "It was also given starting structures that our other runs suggested, which other members may have lacked. At a charge of 0 it has taken one Zn's site in r²SCAN, so the atom without a site is the host's.", "r²SCAN": 0.62, "HSE06": 0.7, "rev-vdW-DF2": 0.63}, {"member": "Al", "note": "It was also given starting structures that our other runs suggested, which other members may have lacked. At a charge of +3 and +1 it has taken one Zn's site in r²SCAN, so the atom without a site is the host's. At a charge of −1 it has taken one S's site in r²SCAN, so the atom without a site is the host's.", "r²SCAN": 2.15, "HSE06": 2.14, "rev-vdW-DF2": 2.18}, {"member": "Si", "note": "The charge in mid-gap is 0 in r²SCAN, +2 in HSE06, +2 in rev-vdW-DF2. At a charge of +4 it has taken one Zn's site in r²SCAN, so the atom without a site is the host's. At a charge of −1 and −2 it has taken one S's site in r²SCAN, so the atom without a site is the host's.", "r²SCAN": 4.27, "HSE06": 4.33, "rev-vdW-DF2": 3.96}, {"member": "P", "r²SCAN": 3.31, "HSE06": 3.53, "rev-vdW-DF2": 3.35}, {"member": "Cl", "note": "It was also given starting structures that our other runs suggested, which other members may have lacked. At a charge of +2 and +1 it has taken one S's site in r²SCAN, so the atom without a site is the host's.", "r²SCAN": 1.97, "HSE06": 2.18, "rev-vdW-DF2": 1.9}, {"member": "Ar", "note": "Its charges are probably the host's.", "r²SCAN": 4.57, "HSE06": 4.76, "rev-vdW-DF2": 4.29}, {"member": "K", "r²SCAN": 1.86, "HSE06": 2.14, "rev-vdW-DF2": 1.77}, {"member": "Ti", "note": "HSE06's value rests on elemental Ti, and a hybrid is poorly suited to a metal with partly filled d bands.", "r²SCAN": 1.27, "HSE06": 0.91, "rev-vdW-DF2": 1.63}, {"member": "Cr", "r²SCAN": 1.87, "rev-vdW-DF2": 2.41}, {"member": "Mn", "r²SCAN": 1.29, "rev-vdW-DF2": 2.0}, {"member": "Fe", "note": "HSE06's value rests on elemental Fe, and a hybrid is poorly suited to a magnetic metal.", "r²SCAN": 2.35, "HSE06": 1.8, "rev-vdW-DF2": 2.69}, {"member": "Co", "r²SCAN": 1.81, "rev-vdW-DF2": 2.35}, {"member": "Ni", "note": "The charge in mid-gap is +1 in r²SCAN, +1 in HSE06, 0 in rev-vdW-DF2. HSE06's value rests on elemental Ni, and a hybrid is poorly suited to a magnetic metal.", "r²SCAN": 2.01, "HSE06": 1.23, "rev-vdW-DF2": 1.94}, {"member": "Cu", "r²SCAN": 1.43, "HSE06": 1.19, "rev-vdW-DF2": 1.47}, {"member": "As", "note": "At a charge of +3 it has taken one Zn's site in r²SCAN, so the atom without a site is the host's.", "r²SCAN": 3.72, "HSE06": 3.92, "rev-vdW-DF2": 3.71}, {"member": "Mo", "note": "The charge in mid-gap is +2 in r²SCAN, +2 in HSE06, +1 in rev-vdW-DF2. HSE06's value rests on elemental Mo, and a hybrid is poorly suited to a metal with partly filled d bands.", "r²SCAN": 4.05, "HSE06": 3.84, "rev-vdW-DF2": 4.26}, {"member": "Ru", "note": "HSE06's value rests on elemental Ru, and a hybrid is poorly suited to a metal with partly filled d bands.", "r²SCAN": 3.5, "HSE06": 2.98, "rev-vdW-DF2": 3.75}, {"member": "Pd", "note": "HSE06's value rests on elemental Pd, and a hybrid is poorly suited to a metal with partly filled d bands.", "r²SCAN": 1.77, "HSE06": 1.45, "rev-vdW-DF2": 1.79}, {"member": "Ag", "r²SCAN": 2.01, "HSE06": 2.02, "rev-vdW-DF2": 2.02}, {"member": "Ta", "note": "HSE06's value rests on elemental Ta, and a hybrid is poorly suited to a metal with partly filled d bands. It was also given starting structures that our other runs suggested, which other members may have lacked. At a charge of +5 and +4 it has taken one Zn's site in r²SCAN, so the atom without a site is the host's.", "r²SCAN": 3.83, "HSE06": 3.73, "rev-vdW-DF2": 4.1}, {"member": "W", "note": "HSE06's value rests on elemental W, and a hybrid is poorly suited to a metal with partly filled d bands. It was also given starting structures that our other runs suggested, which other members may have lacked. At a charge of +4 it has taken one Zn's site in r²SCAN, so the atom without a site is the host's.", "r²SCAN": 5.41, "HSE06": 5.32, "rev-vdW-DF2": 5.49}, {"member": "Pt", "note": "HSE06's value rests on elemental Pt, and a hybrid is poorly suited to a metal with partly filled d bands.", "r²SCAN": 2.3, "HSE06": 2.2, "rev-vdW-DF2": 2.45}, {"member": "Au", "r²SCAN": 2.4, "HSE06": 2.53, "rev-vdW-DF2": 2.52}], "agreement": {"margin": 0.1, "all methods": {"on_each_member's_sign": {"agree": 29, "disagree": 0, "too_close_to_tell": 2}, "on_each_pair's_order": {"agree": 401, "disagree": 29, "too_close_to_tell": 35}}, "rev-vdW-DF2 against r²SCAN": {"on_each_member's_sign": {"agree": 29, "disagree": 0, "too_close_to_tell": 2}, "on_each_pair's_order": {"agree": 424, "disagree": 13, "too_close_to_tell": 28}, "mean_difference": 0.103, "mean_absolute_difference_as_percent_of_the_mean_size": 6.8, "mean_absolute_difference_in_changes_between_members_as_percent_of_their_mean_size": 12.6}, "HSE06 against r²SCAN": {"on_each_member's_sign": {"agree": 27, "disagree": 0, "too_close_to_tell": 1}, "on_each_pair's_order": {"agree": 343, "disagree": 11, "too_close_to_tell": 24}, "mean_difference": -0.0129, "mean_absolute_difference_as_percent_of_the_mean_size": 8.7, "mean_absolute_difference_in_changes_between_members_as_percent_of_their_mean_size": 15.6}}}, {"quantity": "its charge with the Fermi level in mid-gap", "methods_and_checks": ["Each member is one guest atom in a supercell at one k-point, corrected for the cell's size, and usually by a larger cell in r²SCAN, which in narrow gaps has four. With VASP its structures were searched for in PBEsol and relaxed in r²SCAN, with rVV10 where that is named. The hybrids HSE06 and DD-RSH-CAM, in our DFT code, start mainly from those and from each other's, and r²SCAN's levels are set against HSE06's band edges, so the three aren't independent. Spin–orbit coupling is left out. Where an element has several sites, members may be on different ones. A value that isn't settled is left out, and the members' own records have further doubts. On 104 measured levels r²SCAN was 14% of the gap off on average, which passed our mark. It missed on 3d metals on a site and in Ge. On 105 measured levels HSE06 was 13% of the gap off on average, which passed our mark. It missed on 3d metals on a site, on interstitials and in Ge. On 98 measured levels DD-RSH-CAM was 16% of the gap off on average, which passed our mark. It missed on 3d metals on a site, on interstitials, in Ge, on single acceptors, on interstitial hydrogen and on 3d metals. The tests of the method as it's run here weren't blind: the calculation, and our rules for which values count, were refined after results on those cases had been seen, though nothing was fitted to them. In earlier blind tests against measurement, all three passed our mark on hydrogen and missed it on single donors, and r²SCAN passed it on 3d metals and missed it on single acceptors. In the tallies, a charge of 0 or two equal charges count as too close to tell."], "members": [{"member": "H", "r²SCAN": 1.0, "HSE06": 1.0, "DD-RSH-CAM": 1.0}, {"member": "Li", "r²SCAN": 1.0, "HSE06": 1.0, "DD-RSH-CAM": 1.0}, {"member": "B", "r²SCAN": 1.0, "HSE06": 1.0, "DD-RSH-CAM": 1.0}, {"member": "C", "r²SCAN": 0.0, "HSE06": 0.0, "DD-RSH-CAM": 0.0}, {"member": "N", "r²SCAN": 0.0, "HSE06": 0.0, "DD-RSH-CAM": 0.0}, {"member": "O", "r²SCAN": 0.0, "HSE06": 0.0, "DD-RSH-CAM": 0.0}, {"member": "F", "r²SCAN": -1.0, "HSE06": -1.0, "DD-RSH-CAM": -1.0}, {"member": "Na", "r²SCAN": 1.0, "HSE06": 1.0}, {"member": "Mg", "note": "It was also given starting structures that our other runs suggested, which other members may have lacked. At a charge of 0 it has taken one Zn's site in r²SCAN, so the atom without a site is the host's.", "r²SCAN": 2.0, "HSE06": 2.0, "DD-RSH-CAM": 2.0}, {"member": "Al", "note": "It was also given starting structures that our other runs suggested, which other members may have lacked. At a charge of +3 and +1 it has taken one Zn's site in r²SCAN, so the atom without a site is the host's. At a charge of −1 it has taken one S's site in r²SCAN, so the atom without a site is the host's.", "r²SCAN": 3.0, "HSE06": 3.0, "DD-RSH-CAM": 3.0}, {"member": "Si", "note": "At a charge of +4 it has taken one Zn's site in r²SCAN, so the atom without a site is the host's. At a charge of −1 and −2 it has taken one S's site in r²SCAN, so the atom without a site is the host's.", "r²SCAN": 0.0, "HSE06": 2.0, "DD-RSH-CAM": 2.0}, {"member": "P", "r²SCAN": 0.0, "HSE06": 0.0, "DD-RSH-CAM": 0.0}, {"member": "Cl", "note": "It was also given starting structures that our other runs suggested, which other members may have lacked. At a charge of +2 and +1 it has taken one S's site in r²SCAN, so the atom without a site is the host's.", "r²SCAN": 1.0, "HSE06": 1.0, "DD-RSH-CAM": 1.0}, {"member": "Ar", "note": "Its charges are probably the host's.", "r²SCAN": 0.0, "HSE06": 0.0, "DD-RSH-CAM": 0.0}, {"member": "K", "r²SCAN": 1.0, "HSE06": 1.0}, {"member": "Ti", "r²SCAN": 2.0, "HSE06": 2.0, "DD-RSH-CAM": 2.0}, {"member": "Cr", "r²SCAN": 1.0}, {"member": "Mn", "r²SCAN": 2.0}, {"member": "Fe", "r²SCAN": 1.0, "HSE06": 1.0, "DD-RSH-CAM": 2.0}, {"member": "Co", "r²SCAN": 1.0}, {"member": "Ni", "r²SCAN": 1.0, "HSE06": 1.0}, {"member": "Cu", "r²SCAN": 1.0, "HSE06": 1.0, "DD-RSH-CAM": 1.0}, {"member": "As", "note": "At a charge of +3 it has taken one Zn's site in r²SCAN, so the atom without a site is the host's.", "r²SCAN": 0.0, "HSE06": 0.0, "DD-RSH-CAM": 0.0}, {"member": "Mo", "r²SCAN": 2.0, "HSE06": 2.0, "DD-RSH-CAM": 2.0}, {"member": "Ru", "r²SCAN": 1.0, "HSE06": 1.0, "DD-RSH-CAM": 1.0}, {"member": "Pd", "r²SCAN": 0.0, "HSE06": 0.0, "DD-RSH-CAM": 0.0}, {"member": "Ag", "r²SCAN": 1.0, "HSE06": 1.0, "DD-RSH-CAM": 1.0}, {"member": "Ta", "note": "It was also given starting structures that our other runs suggested, which other members may have lacked. At a charge of +5 and +4 it has taken one Zn's site in r²SCAN, so the atom without a site is the host's.", "r²SCAN": 2.0, "HSE06": 2.0, "DD-RSH-CAM": 2.0}, {"member": "W", "note": "It was also given starting structures that our other runs suggested, which other members may have lacked. At a charge of +4 it has taken one Zn's site in r²SCAN, so the atom without a site is the host's.", "r²SCAN": 2.0, "HSE06": 2.0, "DD-RSH-CAM": 2.0}, {"member": "Pt", "r²SCAN": 0.0, "HSE06": 0.0, "DD-RSH-CAM": 0.0}, {"member": "Au", "r²SCAN": 1.0, "HSE06": 1.0, "DD-RSH-CAM": 1.0}], "agreement": {"all methods": {"on_each_member's_sign": {"agree": 19, "disagree": 0, "too_close_to_tell": 9}, "on_each_pair's_order": {"agree": 244, "disagree": 12, "too_close_to_tell": 122}}, "HSE06 against r²SCAN": {"on_each_member's_sign": {"agree": 19, "disagree": 0, "too_close_to_tell": 9}, "on_each_pair's_order": {"agree": 249, "disagree": 12, "too_close_to_tell": 117}, "mean_difference": 0.0714, "mean_absolute_difference_as_percent_of_the_mean_size": 7.7, "mean_absolute_difference_in_changes_between_members_as_percent_of_their_mean_size": 14.8}, "DD-RSH-CAM against r²SCAN": {"on_each_member's_sign": {"agree": 16, "disagree": 0, "too_close_to_tell": 9}, "on_each_pair's_order": {"agree": 199, "disagree": 8, "too_close_to_tell": 93}, "mean_difference": 0.12, "mean_absolute_difference_as_percent_of_the_mean_size": 13.0, "mean_absolute_difference_in_changes_between_members_as_percent_of_their_mean_size": 22.4}}}, {"quantity": "the distance from the guest to its nearest atom at that charge, in Å", "methods_and_checks": ["It is VASP's, in the first supercell, after a search in PBEsol, and wasn't checked against measurement. Each functional relaxes from the last one's structure, and stops once it's predicted to gain under 8 meV more (16 in r²SCAN, after its first step), so distances may be a few hundredths of an Å off its own minimum, or still the last one's."], "members": [{"member": "H", "r²SCAN": 1.35}, {"member": "Li", "r²SCAN": 2.36}, {"member": "B", "r²SCAN": 1.66}, {"member": "C", "r²SCAN": 1.66}, {"member": "N", "r²SCAN": 1.66}, {"member": "O", "r²SCAN": 1.67}, {"member": "F", "r²SCAN": 2.15}, {"member": "Na", "r²SCAN": 2.62}, {"member": "Mg", "note": "It was also given starting structures that our other runs suggested, which other members may have lacked. At a charge of 0 it has taken one Zn's site in r²SCAN, so the atom without a site is the host's.", "r²SCAN": 2.63}, {"member": "Al", "note": "It was also given starting structures that our other runs suggested, which other members may have lacked. At a charge of +3 and +1 it has taken one Zn's site in r²SCAN, so the atom without a site is the host's. At a charge of −1 it has taken one S's site in r²SCAN, so the atom without a site is the host's.", "r²SCAN": 2.27}, {"member": "Si", "note": "At a charge of +4 it has taken one Zn's site in r²SCAN, so the atom without a site is the host's. At a charge of −1 and −2 it has taken one S's site in r²SCAN, so the atom without a site is the host's.", "r²SCAN": 2.05}, {"member": "P", "r²SCAN": 2.02}, {"member": "Cl", "note": "It was also given starting structures that our other runs suggested, which other members may have lacked. At a charge of +2 and +1 it has taken one S's site in r²SCAN, so the atom without a site is the host's."}, {"member": "Ar", "note": "Its charges are probably the host's.", "r²SCAN": 2.43}, {"member": "K", "r²SCAN": 2.69}, {"member": "Ti", "r²SCAN": 2.63}, {"member": "Cr", "r²SCAN": 2.4}, {"member": "Mn", "r²SCAN": 2.37}, {"member": "Fe", "r²SCAN": 2.35}, {"member": "Co", "r²SCAN": 2.54}, {"member": "Ni", "r²SCAN": 2.22}, {"member": "Cu", "r²SCAN": 2.34}, {"member": "As", "note": "At a charge of +3 it has taken one Zn's site in r²SCAN, so the atom without a site is the host's.", "r²SCAN": 2.15}, {"member": "Mo", "r²SCAN": 2.65}, {"member": "Ru", "r²SCAN": 2.59}, {"member": "Pd", "r²SCAN": 2.47}, {"member": "Ag", "r²SCAN": 2.58}, {"member": "Ta", "note": "It was also given starting structures that our other runs suggested, which other members may have lacked. At a charge of +5 and +4 it has taken one Zn's site in r²SCAN, so the atom without a site is the host's.", "r²SCAN": 2.67}, {"member": "W", "note": "It was also given starting structures that our other runs suggested, which other members may have lacked. At a charge of +4 it has taken one Zn's site in r²SCAN, so the atom without a site is the host's.", "r²SCAN": 2.64}, {"member": "Pt", "r²SCAN": 2.29}, {"member": "Au", "r²SCAN": 2.29}]}]}